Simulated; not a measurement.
{"series": "Ordered monolayers: R–NH₂ → RNH₂*; bare β-Mo₂N(001), with an N-rich top layer; 5.54 molecules per nm²", "what_changes": "the tail", "about": "These values are gathered from the members' own records, and the series may have further members that aren't given here. A pair of members is compared in the methods that have both. The methods disagree on it if two put it in opposite orders, each by more than any stated margin, and it's otherwise too close to tell if one is within that margin. Signs are counted likewise. A percentage is null where the mean size is within the margin. Agreement between methods doesn't show that they're right.", "quantities": [{"quantity": "the energy of the equation, per molecule, in eV", "methods_and_checks": ["Plane-wave PAW DFT in VASP 6.6.1, at 0 K with no vibrations. rev-vdW-DF2 relaxed the structures, and r²SCAN+rVV10, optB88-vdW and BEEF-vdW are single points on those. These calculations missed our marks against measured monolayers, as their changes of work function are off by 69 to 87%, mostly too negative, and their energies are unchecked. A second, harder search of 55 random layers found a packing over 0.1 eV lower for 3 of them, by up to 0.3 eV (16%). It moved their changes of work function, which depend strongly on the packing, by about 0.14 eV (12%) on average, and by up to 1.6 eV."], "members": [{"member": "R = butyl", "rev-vdW-DF2": -1.26, "r²SCAN+rVV10": -1.38, "optB88-vdW": -1.4, "BEEF-vdW": -0.79}, {"member": "R = octyl", "rev-vdW-DF2": -1.59, "r²SCAN+rVV10": -1.73, "optB88-vdW": -1.87, "BEEF-vdW": -1.0}, {"member": "R = octadecyl", "rev-vdW-DF2": -2.35, "r²SCAN+rVV10": -2.54, "optB88-vdW": -3.0, "BEEF-vdW": -1.49}], "agreement": {"margin": 0.1, "all methods": {"on_each_member's_sign": {"agree": 3, "disagree": 0}, "on_each_pair's_order": {"agree": 3, "disagree": 0}}, "r²SCAN+rVV10 against rev-vdW-DF2": {"on_each_member's_sign": {"agree": 3, "disagree": 0}, "on_each_pair's_order": {"agree": 3, "disagree": 0}, "mean_difference": -0.15, "mean_absolute_difference_as_percent_of_the_mean_size": 8.7, "mean_absolute_difference_in_changes_between_members_as_percent_of_their_mean_size": 6.4}, "optB88-vdW against rev-vdW-DF2": {"on_each_member's_sign": {"agree": 3, "disagree": 0}, "on_each_pair's_order": {"agree": 3, "disagree": 0}, "mean_difference": -0.357, "mean_absolute_difference_as_percent_of_the_mean_size": 20.6, "mean_absolute_difference_in_changes_between_members_as_percent_of_their_mean_size": 46.8}, "BEEF-vdW against rev-vdW-DF2": {"on_each_member's_sign": {"agree": 3, "disagree": 0}, "on_each_pair's_order": {"agree": 3, "disagree": 0}, "mean_difference": 0.64, "mean_absolute_difference_as_percent_of_the_mean_size": 36.9, "mean_absolute_difference_in_changes_between_members_as_percent_of_their_mean_size": 35.8}}}, {"quantity": "the change of work function, in eV"}]}